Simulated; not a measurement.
{"subject": "a clean grain boundary", "material": "TiN (rock salt)", "boundary": "Σ35 (513)[11-2] symmetric tilt boundary", "method": "Plane-wave PAW DFT in our DFT code, at 0 K, without vibrations or spin–orbit coupling. The cell is a periodic bicrystal of 72 atoms, with two equivalent boundaries about 13 Å apart. r²SCAN relaxed its atoms (to 0.01 eV/Å, from a shaken start in place of the program's test for saddles) and its third vector, with the other two held at r²SCAN's bulk lattice. The boundary's energy is the bicrystal's excess over the perfect crystal, on the same k-points in the plane. The work of separation is the energy to part one boundary into two faces in the same repeat, so it has no plastic work and no larger reconstruction. The faces are as the cut leaves them, and may keep part of the boundary. r²SCAN relaxed the faces on a coarser mesh, and their energy is on the bicrystal's. The values in PBEsol and RPBE are single points on r²SCAN's structures, scaled evenly to each method's own bulk volume. The bicrystal's mesh has 124 k-points, a Gaussian smearing of 0.15 eV is extrapolated to none, and the smooth cutoff's middle is 510 eV in r²SCAN, 480 eV in PBEsol and 480 eV in RPBE. The search for lower electronic states was on for these energies.", "search": "Potentials only proposed the structures. 444 trials, many with annealing, varied the grains' slide and the boundary's number of atoms, in repeats of up to 2 coincidence cells, at the crystal's own composition. Most ran on the learned potential NEP89, and the learned potential PET-MAD ranked the best. The first two searches, which were independent, ended on the same energy. r²SCAN relaxed 5 candidates, and this is the lowest that ended soundly, or the simplest within 0.003 J/m² plus 0.7% of it. The cut is the weakest that the potential found among 60 flat and wavy ones.", "lab_check": "Our energies of conducting compounds' boundaries have no lab check, as we found no usable measurement.", "our_tests": "These are of samples from all our crystals. Of 62 boundaries searched again, about three times as long and from other seeds, 4 fell by 3 to 5% in energy and no other by over 1%. In 30, grains 1.7 times as thick changed the energy by 1.3% on average (at most 6.5%), and the excess volume by 0.03 Å (10% of its mean). Relaxing 13 again, with no symmetry and the program's own tolerances and test for saddles, left 12 within 0.5%, while one grain of the other transformed. On six, VASP's r²SCAN was within 3% of our DFT code's in the work of separation, and in the energy within 4%, or 0.003 J/m² for a twin of 0.02.", "doubts": ["Its work of separation is an upper bound, as a larger repeat or a further search may find a weaker cut."], "geometry": {"relation": "The upper grain is the lower one turned by 180° about the boundary's normal.", "disorientation_deg": 34.0, "lower_grain's_directions": {"x": "[11-2]", "y": "[-5 13 4]"}, "r²SCAN_lattice_constants_A": [4.232, 4.232, 4.232], "in_series": ["symmetric tilt about [11-2], at 122.9° (the tilt angle, which is 0° on (1-10))"]}, "boundary_energy_J_m2": {"r²SCAN": 2.518, "PBEsol": 2.64, "RPBE": 2.135}, "work_of_separation_J_m2": {"r²SCAN": 2.88, "PBEsol": 3.0, "RPBE": 2.12}, "agreement": "The methods agree on the sign of the boundary's energy, and span 20% of r²SCAN's value. The methods agree on the sign of the work of separation, and span 31% of r²SCAN's value.", "r²SCAN_plain_faces": {"about": "r²SCAN relaxed the perfect crystal's slab, 14 Å thick or more and in its smallest repeat, at the flat cut on this plane that the potential found weakest. Where the grains' planes differ, it's the mean of their two slabs. The work to those faces is the work of that cleaving less the boundary's energy.", "work_of_cleaving_the_perfect_crystal_J_m2": 5.38, "work_of_separation_to_those_faces_J_m2": 2.87}, "r²SCAN_form": {"about": "A bond joins unlike atoms within 2.64 Å, so any between like atoms go uncounted. An atom is disturbed if its nearest shells, of twelve or more atoms, lie, as a root mean square, over a tenth of the shortest bond from their places in either grain. A hole's radius is the distance from its middle to the nearest nucleus. Counts are for one boundary.", "excess_volume_A3_per_A2": 0.58, "repeat_in_coincidence_cells": 1, "repeat's_area_A2": 26.5, "the_boundary's_plane_is": "no mirror or glide plane", "disturbed_atoms_per_nm2": 56.6, "net_bonds_missing_per_nm2": 18.9, "bonds_cut_in_separation_per_nm2": 15.1, "shortest_distances_A": {"bicrystal": {"N–N": 2.44, "N–Ti": 1.93, "Ti–Ti": 2.84}, "bulk": {"N–N": 2.99, "N–Ti": 2.12, "Ti–Ti": 2.99}}, "roomiest_hole's_radius_A": {"bicrystal": 2.06, "bulk": 1.83}}, "r²SCAN_sites": {"about": "The 12 most disturbed of the boundary's unlike sites, and then the bulk's.", "columns": ["element", "height_over_the_boundary_A", "in_each_repeat", "bonds", "shortest_bond_A", "mean_bond_A", "voronoi_volume_A3", "bader_charge_e"], "rows": [["N", 1.05, 1, 4, 1.93, 1.97, 10.8, -1.56], ["Ti", -0.18, 1, 5, 1.99, 2.06, 10.6, 1.71], ["N", -0.29, 1, 6, 2.01, 2.23, 11.5, -1.8], ["Ti", 1.27, 1, 5, 2.0, 2.09, 11.0, 1.64], ["Ti", -0.87, 1, 4, 2.03, 2.09, 12.9, 1.69], ["N", -1.37, 1, 5, 1.98, 2.07, 10.0, -1.67], ["Ti", 1.83, 1, 6, 1.93, 2.16, 10.1, 1.9], ["N", 1.45, 1, 5, 2.08, 2.12, 11.0, -1.79], ["Ti", -1.66, 1, 5, 2.03, 2.11, 11.1, 1.49], ["N", 2.27, 1, 5, 2.0, 2.08, 11.1, -1.72], ["N", -1.88, 1, 6, 2.03, 2.11, 9.4, -1.86], ["N", -2.58, 1, 6, 2.06, 2.1, 9.3, -1.85], ["Ti", "bulk", null, 6, 2.12, 2.12, 9.5, 1.83], ["N", "bulk", null, 6, 2.12, 2.12, 9.5, -1.83]]}, "r²SCAN_other_forms": [{"repeat_in_coincidence_cells": 1, "boundary_energy_J_m2": 2.544, "excess_volume_A3_per_A2": 0.5}, {"repeat_in_coincidence_cells": 2, "boundary_energy_J_m2": 2.567, "excess_volume_A3_per_A2": 0.65}], "r²SCAN_structure": {"about": "The relaxed bicrystal, in Cartesian Å. One boundary lies at z = 13.45, and the other at about 0.", "cell": [[5.183, 0.0, 0.0], [-0.864, 5.111, 0.0], [0.0, 0.0, 26.908]], "atoms": ["N 1.82 0.44 1.05", "Ti 2.62 2.29 1.27", "N 3.50 4.18 1.45", "Ti 0.12 0.90 1.83", "N 0.97 2.82 2.27", "Ti 1.78 4.72 2.62", "N 3.56 1.54 2.93", "Ti 4.44 3.43 3.23", "N 0.93 0.22 3.66", "Ti 1.84 2.09 4.06", "N 2.69 4.00 4.39", "Ti 4.41 0.81 4.72", "N 0.08 2.70 5.09", "Ti 0.94 4.58 5.45", "N 2.69 1.37 5.83", "Ti 3.54 3.29 6.17", "N 0.09 0.06 6.52", "Ti 0.96 1.95 6.89", "N 1.83 3.86 7.24", "Ti 3.55 0.65 7.58", "N 4.42 2.54 7.96", "Ti 0.12 4.43 8.31", "N 1.81 1.24 8.65", "Ti 2.72 3.13 9.04", "N 3.55 5.03 9.39", "Ti 0.08 1.80 9.77", "N 0.95 3.71 10.10", "Ti 2.64 0.53 10.45", "N 3.57 2.39 10.87", "Ti 4.37 4.31 11.25", "N 0.95 1.07 11.58", "Ti 1.82 3.00 11.79", "N 2.67 4.91 12.08", "Ti 4.49 1.71 12.59", "N 0.16 3.50 13.16", "Ti 1.93 0.19 13.28", "N 2.50 4.67 14.51", "Ti 1.69 2.82 14.73", "N 0.82 0.93 14.91", "Ti 4.20 4.21 15.28", "N 3.35 2.29 15.73", "Ti 2.54 0.39 16.07", "N 0.76 3.57 16.39", "Ti -0.12 1.68 16.69", "N 3.39 4.89 17.11", "Ti 2.48 3.02 17.52", "N 1.63 1.11 17.84", "Ti -0.09 4.30 18.17", "N 4.24 2.41 18.54", "Ti 3.38 0.53 18.90", "N 1.63 3.74 19.28", "Ti 0.78 1.82 19.62", "N 4.22 5.05 19.98", "Ti 3.36 3.16 20.35", "N 2.49 1.25 20.69", "Ti 0.77 4.46 21.03", "N -0.10 2.57 21.41", "Ti 4.20 0.69 21.77", "N 2.51 3.87 22.11", "Ti 1.60 1.98 22.49", "N 0.77 0.08 22.84", "Ti 4.24 3.31 23.22", "N 3.37 1.40 23.55", "Ti 1.68 4.58 23.90", "N 0.75 2.72 24.33", "Ti -0.05 0.80 24.71", "N 3.37 4.04 25.03", "Ti 2.50 2.11 25.25", "N 1.64 0.20 25.54", "Ti -0.17 3.40 26.04", "N 4.16 1.61 26.61", "Ti 2.39 4.92 26.73"]}, "notes_on_the_results": {"doubts": ["In r²SCAN, PBEsol and RPBE the cleaved cell is spin-polarised."]}, "run_times": ["search for the boundary's low forms, on the learned potential NEP89 (in LAMMPS) and the learned potential PET-MAD, 2 runs: 246 to 308 s each on 16 vCPUs (AMD EPYC).", "r²SCAN relaxation of the bulk, in our DFT code (2 atoms): 16 s on 16 vCPUs (AMD EPYC).", "r²SCAN relaxation of one form of the boundary, with single points of it and of the perfect crystal, in our DFT code, 3 runs (68 to 72 atoms): 209 to 499 s each on 16 vCPUs (AMD EPYC, Intel Xeon).", "r²SCAN relaxation of one form of the boundary, with single points of it and of the perfect crystal, in our DFT code, 2 runs (136 atoms): 234 to 261 s each on 32 vCPUs (AMD EPYC).", "r²SCAN single points of the bicrystal and the perfect crystal, in our DFT code, 2 runs (68 to 72 atoms): 394 to 482 s each on 16 vCPUs (AMD EPYC).", "search for the weakest cut, on the learned potential PET-MAD (72 atoms): 100 s on 16 vCPUs (AMD EPYC).", "r²SCAN relaxation and single point of the cleaved cell, in our DFT code, 2 runs (40 to 72 atoms): 1,960 to 2,598 s each on 16 vCPUs (AMD EPYC, Intel Xeon).", "PBEsol relaxation of the bulk, in our DFT code (2 atoms): 14 s on 16 vCPUs (AMD EPYC).", "PBEsol single points of the bicrystal and the perfect crystal, in our DFT code (72 atoms): 1,016 s on 16 vCPUs (Intel Xeon).", "PBEsol single point of the cleaved cell, in our DFT code (72 atoms): 1,155 s on 16 vCPUs (Intel Xeon Platinum 8488C).", "RPBE relaxation of the bulk, in our DFT code (2 atoms): 17 s on 16 vCPUs (AMD EPYC).", "RPBE single points of the bicrystal and the perfect crystal, in our DFT code (72 atoms): 275 s on 16 vCPUs (AMD EPYC).", "RPBE single point of the cleaved cell, in our DFT code (72 atoms): 1,164 s on 16 vCPUs (Intel Xeon).", "r²SCAN single points of the bicrystal and the perfect crystal, in our DFT code (136 atoms): 1,228 s on 32 vCPUs (AMD EPYC).", "search for the perfect crystal's weakest flat cut, on the learned potential PET-MAD (40 atoms): 25 s on 8 vCPUs (AMD EPYC)."]}